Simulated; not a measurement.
{"formula": "GdRuO3", "space_group": "Pnma", "property": "Bader charges", "method": {"name": "r²SCAN, with Bader's analysis of the density", "program": "our DFT code", "known_error": "In our tests on over 100 crystals, our DFT code's and VASP's mean charges of an element differed by 0.01 e in the median, and by about 0.3 e at most, in perchlorates, where our DFT code's match a calculation with all the electrons."}, "notes": ["A Bader charge is not an oxidation state: in a salt it's usually smaller, and in an alloy it also counts how the atoms share the space.", "Our own script averages the atoms' charges, and gives any maximum of the density on a bond between two like atoms of a non-metal or metalloid to those atoms.", "The remaining notes are on the crystal's structure and ground state.", "r²SCAN can choose the wrong magnetic order, or give one to a crystal that really has none."], "caution": "The crystal's structure or ground state is in some doubt; see the notes after the results.", "values": {"mean_charges_e": {"Gd": 2.14, "Ru": 1.46, "O": -1.2}, "mean_basin_volumes_Å3": {"Gd": 13.5, "Ru": 11.7, "O": 11.1}}, "structure": {"cell": {"a": 5.944, "b": 7.57, "c": 5.205}, "sites": [["Gd", "4c", 0.0794, 0.25, 0.4679], ["Ru", "4a", 0, 0, 0], ["O", "4c", 0.4464, 0.25, 0.6222], ["O", "8d", 0.1898, 0.555, 0.6795]], "relaxed_in": "r²SCAN", "starting_structure": "a guess, made by putting other elements into another crystal's structure, and relaxing or resizing it with learned potentials"}, "ground_state": {"method": "r²SCAN", "program": "our DFT code", "energy_above_hull_meV_per_atom": 65, "magnetic_order": "antiferromagnetic", "kind_of_order_is_decided_in_this_method": false}, "notes_on_the_results": {"notes": ["The remaining notes are on the crystal's structure and ground state.", "The magnetic order is undecided, since the lowest states are too close to rank with confidence.", "In its magnetic order, a distortion shifts atoms by up to 0.01 Å, which is averaged out in the structure that is given.", "Without a U, the gap in r²SCAN of a compound with moments on an open d shell can be several times too narrow.", "The ground state leaves out spin–orbit coupling, which is strong on Ru, and can change or remove the moments, and with them the order and any gap."]}, "run_times": {"this_property": ["Our DFT code, r²SCAN single point with Bader charges (20 atoms, 400 k-points, spin-polarised): 4.2 min on 16 vCPUs (AMD EPYC)."]}}